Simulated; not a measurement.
{"film": "amorphous In–Zn oxide (In:Zn = 1:3)", "defect": "an added N₂ molecule", "series": "N₂ molecules in amorphous In–Zn oxide (In:Zn = 1:3), from site to site", "method": "Plane-wave PAW DFT in our DFT code, at the one k-point (¼, ¼, ¼) and at the film's own fixed lattice. r²SCAN found the structures, with the middle of a smooth cutoff at 330 eV in the searches and then at 540 eV. HSE06, DD-PBE0 and HISS are single points at those structures, at 510 eV. DD-PBE0 has 1/ε∞ = 0.252 of exact exchange, by the film's calculated ε∞, and HISS is a double range-separated hybrid. An even number of electrons was relaxed without spin, and then tested for a lower magnetic state in r²SCAN, but not in the hybrids. \"HSE06, relaxed\" is no single point, but has each structure converged again in HSE06. At each charge DFT relaxed starting structures about the site. Where a first round of those gave a form of the wanted sort, with an even number of electrons, a learned potential proposed more. The lowest form of that sort was taken, which needn't be the lowest in the cell. Where hops were searched, it then settled, step by step, into any lower minimum that it reaches with its charge kept, either over less than 0.2 eV or, if that minimum is no hop away, by a way no higher than its lowest hop. The film wasn't annealed about it. Only whole, neutral N₂ was searched. The first starts lay within about 3.5 Å of the chosen O, and were followed wherever they relaxed to. No dispersion correction was added, which would lower a molecule's energy in the film. Its turning and rattling are treated as harmonic vibrations, which is crude in a wide void. A hop moves the defect by over 1.5 Å, or changes which anions are bonded to each other. It keeps its charge all the way, and in r²SCAN has a barrier back of at least 0.15 eV. Ways on which the charge leaves for a band weren't aimed at, and don't count. A hop may only cross the void that it's in, and leaving that can take several times as much, so the lowest doesn't show how mobile it is. It starts beside its cell's widest void, so the barriers to leaving that are probably higher than those between narrower places. A hop's barrier is r²SCAN's highest saddle over the start, with no zero-point energy or correction for images. Where it has several, those within 0.1 eV of that one were tested too, and some lower ones, as where its prefactor is large. Its rate adds the waiting time over any of them that lengthens the wait by a quarter or more in some method. An untested one may still be the slowest. A rate is along that one way, and counts no time in any minimum but the start. A hop's end may fall further. A single hop may be undone, so these aren't the activation energies of diffusion. Climbing-image nudged elastic bands (NEBs) ran towards the likeliest neighbouring minima. A saddle was sought at each hump, and any that converged was relaxed down both sides, until saddles, or NEBs with no hump, joined the two ends, or a few rounds had run. The lowest hops found are given, with each sort of end in turn. Rates are from harmonic transition-state theory with quantum modes and no thermal expansion, times Skodje and Truhlar's tunnelling factor for a parabolic barrier. A prefactor is one saddle's rate divided by exp(−barrier/kT), so it includes the zero-point energy, which the barrier leaves out. Every method's rate has r²SCAN's prefactor, in which any other mode within 15 cm⁻¹ of zero counts as 15. The modes are the whole cell's, at the lower cutoff. Structures and charges are r²SCAN's. A way that was still unjoined after a few rounds of NEBs was dropped, unless those put it under every joined hop, in which case more were run. In, Ga and Zn count as bonded to O, F or N within 2.65, 2.35 and 2.5 Å, and to Cl within 0.35 more. Two anions are bonded within 2.1 Å, or 2.3 with Cl. A metal's count of O leaves out an added O₂. Its bond to O is broken or made if it passes that length by 0.15 Å on both sides.", "film's_making": "The film is modelled by 7 cubic, periodic and stoichiometric cells of 153 atoms, with no surface and no hydrogen of their own. A learned potential cooled each from a melt, at 30 K/ps from 1,900 to 700 K, at no pressure. Most compositions were cooled more slowly, but those like this one then tend to crystallise. 3 more of this film's cells were dropped for beginning to crystallise. r²SCAN relaxed the cells to zero pressure, though a cube keeps a shear stress of about 1 GPa, and aged them: it put a vacancy (neutral, and +2) or a proton at each O, or a hydride beside each metal atom, relaxed, undid that and relaxed again, and kept any form that was over 0.04 eV lower with no O–O or metal–metal bond. A wider search can still find lower ones. A sputtered or ALD film isn't made so, and its structure may differ.", "known_errors": "At 14 sites of seven such defects in two compositions, r²SCAN's search was repeated with about twice the starts and paths. Two, of F and Cl in an O's place, found lower starts and hadn't ended. Of the others' 14 lowest barriers, eight stayed within 0.05 eV, and six fell, by 3 to 23%, so a lower hop is often missed. Converged again in cells four times as large, in r²SCAN at the lower cutoff, 13 barriers moved by 0.06 eV (root mean square; 4% of their mean), and one of them by about 20%. Another, which moves 26 atoms, didn't converge there. At the same structures, 94 r²SCAN barriers, none of them O₂'s, differed in VASP by 0.05 eV (root mean square; 4% of their mean), and the oxide ion's by 9%. Against the RPA at the same structures, 131 barriers of F, Cl, N₂ and the oxide ion differed by 8% in r²SCAN, 4% in HSE06, 5% in DD-PBE0 and 14% in HISS (root mean squares, over their mean of 1.3 eV). These defects' prefactors weren't tested, and nor was the harmonic approximation.", "lab_check": "We know of no measured barrier or rate that is surely this defect's, so these values are unchecked.", "cell": {"atoms": "In18 Zn54 O81", "side_Å": 12.46, "film's_density_g/cm³": 6.03}, "site": "cell 6, site 120, an O that was chosen beside its cell's widest void", "charges": [{"charge": "0", "start": {"it_is": "an N₂ molecule", "bonds": ["N–N at 1.097 Å"], "its_anions": [{"atom": "N", "its_metals_(and_how_many_O_each_has)": "none", "Bader_charge_e": -0.08}, {"atom": "N", "its_metals_(and_how_many_O_each_has)": "none", "Bader_charge_e": -0.06}]}, "search": "12 relaxations at neighbouring places, 18 NEBs and 18 saddles, some of which may be the same", "hops": [{"hop": "N₂ moves to another place", "its_move_Å": 2.97, "saddles_on_the_way": 6, "film's_change": {"furthest_move": "N by 3.22 Å", "move_over_0.5_Å": "2 N, 7 O and 5 Zn", "bonds_broken": "1 In–O and 6 Zn–O", "bonds_made": "2 In–O and 5 Zn–O"}, "saddle": {"its_unstable_mode_moves_most": "N", "bonds": ["N–N at 1.100 Å"], "its_anions": [{"atom": "N", "its_metals_(and_how_many_O_each_has)": "Zn at 2.30 Å (4 O)", "Bader_charge_e": -0.11}, {"atom": "N", "its_metals_(and_how_many_O_each_has)": "none", "Bader_charge_e": -0.01}], "atoms_within_3.5_Å_of_the_moving_N_xyz": "N 0.00 0.00 0.00; N -0.62 -0.81 0.42; O -2.14 1.14 -0.64; O 0.86 -0.52 2.34; Zn -1.94 -0.77 -1.47; O 2.12 -1.10 -1.01; Zn 2.38 -0.77 1.06; Zn -1.19 2.65 0.09; Zn 1.12 -0.47 -2.67; O -0.17 2.36 1.80; O -0.81 -0.25 -3.00; O -0.88 -2.59 -1.57; O 2.80 1.28 0.73; Zn -0.24 0.93 3.05; Zn 2.96 0.75 -1.13; Zn 1.58 2.79 0.96; Zn 0.96 -3.16 -0.67; Zn 0.11 -2.23 2.57", "imaginary_wavenumber_cm⁻¹": 63}, "end": {"it_is": "an N₂ molecule", "bonds": ["N–N at 1.104 Å"], "its_anions": [{"atom": "N", "its_metals_(and_how_many_O_each_has)": "Zn at 2.38 Å (3 O), Zn at 2.48 Å (4 O)", "Bader_charge_e": -0.12}, {"atom": "N", "its_metals_(and_how_many_O_each_has)": "Zn at 2.48 Å (3 O)", "Bader_charge_e": -0.06}]}, "end_over_the_start_eV": {"r²SCAN": 0.93, "HSE06": 0.93, "DD-PBE0": 0.94, "HISS": 0.83, "HSE06, relaxed": 0.93}, "barrier_eV": {"r²SCAN": 1.1, "HSE06": 1.09, "DD-PBE0": 1.09, "HISS": 1.03, "HSE06, relaxed": 1.08}, "barrier's_range_across_methods": {"eV": 0.07, "percent_of_their_mean": 6}, "zero-point_change_eV": 0.04, "other_saddles_that_slow_it": [{"over_r²SCAN's_highest_eV": {"r²SCAN": -0.02, "HSE06": -0.03, "DD-PBE0": -0.03, "HISS": -0.05}, "imaginary_wavenumber_cm⁻¹": 89, "zero-point_change_eV": 0.05, "prefactor_THz": {"100 °C": 0.34, "250 °C": 0.42, "400 °C": 0.46}}, {"over_r²SCAN's_highest_eV": {"r²SCAN": -0.11, "HSE06": -0.04, "DD-PBE0": -0.03, "HISS": 0.08}, "imaginary_wavenumber_cm⁻¹": 186, "zero-point_change_eV": 0.0, "prefactor_THz": {"100 °C": 5.6, "250 °C": 6.0, "400 °C": 6.1}}], "rates": {"100 °C": {"prefactor_THz": 0.54, "log10_of_the_rate_per_second": {"r²SCAN": -3.3, "HSE06": -3.2, "DD-PBE0": -3.3, "HISS": -2.6, "HSE06, relaxed": -3.1}, "range_in_decades": 0.8}, "250 °C": {"prefactor_THz": 0.68, "log10_of_the_rate_per_second": {"r²SCAN": 1.0, "HSE06": 1.1, "DD-PBE0": 1.0, "HISS": 1.6, "HSE06, relaxed": 1.1}, "range_in_decades": 0.6}, "400 °C": {"prefactor_THz": 0.74, "log10_of_the_rate_per_second": {"r²SCAN": 3.3, "HSE06": 3.4, "DD-PBE0": 3.4, "HISS": 3.8, "HSE06, relaxed": 3.5}, "range_in_decades": 0.5}}, "notes": ["Its rates count the other saddles given too, while the barrier and the prefactor beside them are those of r²SCAN's highest alone. A height over it is from single points at both saddles, as the search left them, with spin tested only at a narrow gap. Relaxed HSE06 takes HSE06's.", "Much of the cell rearranges on the way, so its barrier and prefactor may depend strongly on the cell's size."]}], "barriers_of_the_other_hops_that_were_found,_in_r²SCAN_at_the_lower_cutoff_eV": [1.71, 2.56, 2.69]}], "note_on_the_runs": "A run of rough relaxations has up to four, with the time of all and the steps of the longest.", "run_times": ["rough r²SCAN relaxations of a search, in our DFT code, 3 runs (155 atoms): 908 to 1,294 s each on 4 vCPUs (AMD EPYC, Intel Xeon).", "rough r²SCAN bands, with their saddles and descents, in our DFT code, 19 runs (155 atoms): 222 to 4,403 s each on 4 vCPUs (AMD EPYC, AMD EPYC 9755, Intel Xeon).", "r²SCAN saddle search and single point, in our DFT code (155 atoms): 316 s on 8 vCPUs (Intel Xeon).", "single points in HSE06, DD-PBE0, HISS, with the search for lower states, in our DFT code, 2 runs (155 atoms): 36 to 43 s each on one H100.", "HSE06 saddle search and single point, in our DFT code (155 atoms): 32 s on one H100.", "r²SCAN relaxation and single point, in our DFT code (155 atoms): 310 s on 8 vCPUs (Intel Xeon).", "HSE06 relaxation and single point, in our DFT code (155 atoms): 34 s on one H100.", "the whole cell's rough r²SCAN force constants, by finite differences, in our DFT code, 4 runs (155 atoms): 157 to 200 s each on one H100.", "single points in r²SCAN, HSE06, DD-PBE0, HISS, with the search for lower states, in our DFT code, 3 runs (155 atoms): 38 to 45 s each on one H100."]}